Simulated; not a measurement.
{"formula": "La2CuAl6Si4", "space_group": "R-3m", "property": "Bader charges", "method": {"name": "r²SCAN, with Bader's analysis of the density", "program": "our DFT code", "known_error": "In our tests on over 100 crystals, our DFT code's and VASP's mean charges of an element differed by 0.01 e in the median, and by about 0.3 e at most, in perchlorates, where our DFT code's match a calculation with all the electrons."}, "notes": ["Sites are numbered by element in the order of the structure's list, and are given only where an element's atoms differ by 0.05 e or more.", "A Bader charge is not an oxidation state: in a salt it's usually smaller, and in an alloy it also counts how the atoms share the space.", "Our own script averages the atoms' charges, and gives any maximum of the density on a bond between two like atoms of a non-metal or metalloid to those atoms.", "Electrons between the atoms, as in an electride, count as an atom's unless the density has a maximum there."], "values": {"mean_charges_e": {"La": 1.43, "Cu": -3.13, "Al": 1.69, "Si": -2.47}, "charges_of_unlike_sites_e": {"Al1": 1.72, "Al2": 1.81, "Al3": 1.54, "Si1": -2.5, "Si2": -2.44}, "mean_basin_volumes_Å3": {"La": 23.2, "Cu": 29.2, "Al": 9.0, "Si": 33.5}}, "structure": {"cell": {"a": 4.166, "c": 52.684}, "sites": [["La", "6c", 0, 0, 0.4321], ["Cu", "3a", 0, 0, 0], ["Al", "6c", 0, 0, 0.0468], ["Al", "6c", 0, 0, 0.1844], ["Al", "6c", 0, 0, 0.32], ["Si", "6c", 0, 0, 0.1361], ["Si", "6c", 0, 0, 0.2709]], "relaxed_in": "r²SCAN", "starting_structure": "a guess, made by putting other elements into another crystal's structure, and relaxing or resizing it with learned potentials"}, "ground_state": {"method": "r²SCAN", "program": "our DFT code", "energy_above_hull_meV_per_atom": 3, "magnetic_order": "none"}, "run_times": {"this_property": ["Our DFT code, r²SCAN single point with Bader charges (13 atoms, 361 k-points): 29 s on 4 vCPUs (AMD EPYC)."]}}